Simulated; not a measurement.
{"material": "Hf0.5Zr0.5O2 with Si on 12.5% of the cation sites, as a (001) film at -2% biaxial strain", "wanted": "its polar phase's reversal", "method": "Plane-wave PAW r²SCAN+rVV10 relaxations, in a cell of 96 sites, from starts that the learned potential PET-MAD proposed.", "no_result": "No stress-free polar phase was found for this composition, so there was no plane from which to strain a film.", "run_times": ["one phase's search with PET-MAD, and its r²SCAN+rVV10 relaxations, 5 runs (96 atoms): 491 to 723 s each on 4 vCPUs (AMD EPYC).", "one phase's search with PET-MAD, and its r²SCAN+rVV10 relaxations, 5 runs (96 atoms): 288 to 682 s each on 8 vCPUs (AMD EPYC)."]}